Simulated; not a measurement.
{"formula": "YNb3S6", "space_group": "P6_3/mcm", "property": "orbital make-up of the electronic states", "method": {"name": "r²SCAN, with Löwdin's projections of the states", "program": "our DFT code", "known_error": "In our tests on 61 crystals, our DFT code and VASP agreed within 0.05 eV on a centre and 1 point on a share nine times in ten, but another choice of orbitals often changes a share by 10 to 60% of itself, and typically moves a centre by 0.1 eV, or by 0.3 for an early metal's d and 0.7 for a metal's p."}, "notes": ["Our DFT code projects the states on free atoms' orbitals, made orthogonal by Löwdin's method, and our own script averages over energy, so counts and shares are approximate.", "A shell's centre is the mean energy of the middle 80% of its filled states, over all its element's atoms, and its marks are the means around their 10% and 90% points. Its count includes its share of the bonds, so a formally empty shell has one too.", "Energies are from the valence-band top, and states are counted down to −17 eV. A shell may have gaps between its marks, so its centre is a mean and needn't be a level. Weight in a distant band can pull a mark far out, and the centre too.", "The shares of the highest filled and the lowest empty state are means over any states that are degenerate with them. Those within 0.3 eV can differ, since a flatter band nearby can outweigh that state.", "The rest of the states lies in shells that aren't named, such as most elements' outer s, or in no orbital, as between the atoms. Most metals' empty p shells aren't projected on, so their neighbours' counts and shares take in part of that weight.", "The d shell of Y is wide enough to take in part of the neighbours' states, so its weight in the filled states can be too high."], "structure": {"cell": {"a": 5.821, "c": 13.78}, "sites": [["Y", "2b", 0, 0, 0], ["Nb", "2a", 0, 0, 0.25], ["Nb", "4c", "1/3", "2/3", 0.25], ["S", "12k", 0.3374, 0, 0.136]], "relaxed_in": "r²SCAN", "starting_structure": "a guess, made by putting other elements into another crystal's structure, and relaxing or resizing it with learned potentials"}, "values": {"filled_shells": {"Y 4d": {"electrons_per_atom": 1.7, "centre_eV": null, "lower_mark_eV": null, "upper_mark_eV": -1.6}, "Nb 4d": {"electrons_per_atom": 4.2, "centre_eV": null, "lower_mark_eV": null, "upper_mark_eV": -0.9}, "S 3p": {"electrons_per_atom": 4.5, "centre_eV": -4.37, "lower_mark_eV": -6.2, "upper_mark_eV": -2.8}}, "shares_within_0.3_eV_of_the_valence_band_top_percent": {"Nb 4d": 71, "S 3p": 22, "Y 4d": 3, "the rest": 4}, "shares_within_0.3_eV_of_the_conduction_band_bottom_percent": {"Nb 4d": 42, "Y 4d": 32, "S 3p": 12, "the rest": 14}, "shares_of_the_highest_filled_state_percent": {"Nb 4d": 69, "S 3p": 26, "the rest": 5}, "shares_of_the_lowest_empty_state_percent": {"Nb 4d": 42, "Y 4d": 31, "S 3p": 11, "the rest": 15}}, "ground_state": {"method": "r²SCAN", "program": "our DFT code", "energy_above_hull_meV_per_atom": 0, "magnetic_order": "none"}, "notes_on_the_results": {"notes": ["Part of Y 4d lies far down, among the s bands, which pull its lower mark down to −13.8 eV, and can pull its centre too, which comes out at −5.37 eV, so neither is given as a value.", "Part of Nb 4d lies far down, among the s bands, which pull its lower mark down to −9.3 eV, and can pull its centre too, which comes out at −3.42 eV, so neither is given as a value.", "The remaining notes are on the crystal's structure and ground state.", "At its size, the gap in r²SCAN is typically 20 to 40% too narrow, by our tests, and can be under half the real one."]}, "run_times": {"this_property": ["Our DFT code, r²SCAN single point with density of states (20 atoms, 108 k-points, 484-point k-mesh for the density of states): 21 s on 16 vCPUs (AMD EPYC)."]}}